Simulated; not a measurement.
{"what_changes": "the co-reactant", "about": "These values are gathered from the members' own records, and the series may have further members that aren't given here. A pair of members is compared in the methods that have both. The methods disagree on it if two put it in opposite orders, each by more than any stated margin, and it's otherwise too close to tell if one is within that margin. Signs are counted likewise. A percentage is null where the mean size is within the margin. Agreement between methods doesn't show that they're right.", "quantities": [{"quantity": "the lowest temperature at which the film grows, limited or not, in K", "methods_and_checks": ["Our own mean-field simulations of thermal ALD on one face of the film, every 25 °C from 50 to 650 °C, with rate constants from plane-wave DFT: rev-vdW-DF2's structures and vibrations, and each functional's single points. The model has only the film's own surface and buries free carbon only where a quantity says so, so it can miss the decomposition that ends a real window. It assumes that by-products never return, so that an uphill cycle can run, that a dose of Si or B limits itself, and that just one layer of a compound film can react in a cycle, and mixes freely. It also assumes that H and a co-reactant's own species don't crowd the precursor's, though in DFT's layers they do. Many windows rest on that, so a note gives rev-vdW-DF2's value with shared crowding where it differs. Each cycle has its own list of steps, whose choice can change a carbon-bearing precursor's growth hundreds of times, and decide whether there is any. A full layer can jam, since a step's products need their whole size in it, which can give a false lack of growth. Growth can be very sensitive to those sizes: making one residue 7% smaller cut one cycle's a hundredfold, and giving fragments that differ only in H their own sizes, in place of one, moved some onsets by over 200 K, in several functionals alike. Growth counts as the film's where it's near its composition, the precursor doesn't go on depositing with its residues, and no one foreign solid stays favoured, with over one atom a nm² of its foreign elements on the face, through all the doses (in unlimited growth, the precursor's) of the last cycle, or of most of the last ones where they swing. One usually is after some dose, so a real film may be impure. Growth doesn't count as self-limited where a longer dose of the precursor, or of a co-reactant with Al or Zn, was found to raise the deposit steeply, to several layers. All four functionals put every checked deposition from a halide, a carbonyl or RuO4 too far uphill, by about half of its enthalpy's mean size, so a lack of growth, or etching, may be false even where they agree. This model missed our pass mark against published processes (70% of each outcome right, and temperatures within 50 K, better than guessing their median and 75% in order). So did an earlier version, whose cases guided its changes. It ran at its own doses, on flat faces, and is fitted to no case, but wasn't built blind to any. Growth counted, self-limited or not, at any temperature that the paper tried, unless one foreign solid stayed favoured. The figures are rev-vdW-DF2's. Its new cases are too few for a pass. Of 6 processes that grew the metal, it grew it in 3, but all of those are just old cases with one more dose. In 6 that grew an oxide or a nitride, it grew no metal, but nothing else either. For 7 precursors, its temperatures of decomposition were a mean 219 K from the published ones (42% of the absolute temperature; +162 K with its sign), or 120 K (23%; +40 K) if their carbon can become graphite, against 85 K for guessing their median. Many of the published ones are only upper bounds, and one is disputed. On the old cases, which are no test of the changes, it grew the metal in 19 of the 24 that did (RPBE in 4, and rev-vdW-DF2 in 2 if every adsorbate crowds every other), and wrongly in 3 of the 11 that didn't. It was off by 78 K (16%; +58 K) in 18 lowest reported temperatures of growth, against 47 K for guessing, and by 267 K (50%; +255 K) in 8 of decomposition, or 126 K (24%; +37 K) with graphite, against 86 K. Temperatures outside 50 to 650 °C count as those ends, and without graphite 9 of the 15 precursors didn't decompose below 650 °C. Most of the processes that grew the metal burn the ligands of Ru, Rh or Ir, and none confirms the model's growth from a chloride, or of a silicide or an aluminide. The model also missed our pass mark on published processes for Co, Cu, Ni, Pt, W and four nitrides, with no silicide or aluminide among them. They were listed beforehand, but the model was then changed after runs on closely related cycles, and a few weren't calculated. In rev-vdW-DF2 it grew the metal in 13 of 15 that did (7 if every adsorbate crowds every other, and 4 in RPBE), though two of those were only a Cu precursor's own decomposition. The count stayed at 13 until more of nitrogen's steps were added, which made it 14, but that came after these results had been seen, so the gain is no test. It grew the metal in just 2 of 12 more that had been set aside as poorer tests. It grew a conducting nitride in 2 of 10 that did, and only from 450 °C. Of 28 that gave an oxide, another nitride or nothing, it wrongly grew the conductor in 11 (4 with that crowding), and nothing in 14. With O₂ or O₃ as the only co-reactant, all 12 processes of Co, Cu, Ni and W really gave oxides, but it gave the metal in 7. It was off by a mean 122 K (23% of the absolute temperature; +89 K with its sign) in 11 lowest reported temperatures of growth, most of all on the nitrides, against 79 K for guessing their median. In 11 temperatures of decomposition, many only bounds and none on Cu or Ni, it was off by 264 K (51%; +264 K), or 135 K (26%; +84 K) with graphite, against 66 K. Those figures count as 650 °C the 2 that didn't grow below that, and the 7 that didn't decompose (1 with graphite)."], "members": [{"member": "Si2Cl6 and then H2", "note": "None up to 923 K in RPBE. With shared crowding, none. At 125 °C rev-vdW-DF2 favours solid C after Ni(EtCp)2, by 1.13 eV an atom; and C after Si2Cl6, by 1.39 eV an atom. The model keeps such atoms on top, for another dose to remove, so a real film may be less pure, or that solid. Any metal from the precursor by itself grows at this compound face's rates, though it would soon cover the face, so such growth may be false. At 600 to 625 °C in rev-vdW-DF2 the deposit rises in step with the precursor's dose, though the precursor alone deposits almost nothing. That run has only the shared steps, and may crowd the precursor's own O, N or Si differently, so either result may be false. The precursor's carbon has no sink in the model's main runs, so any that stays shuts the face, and limits the growth by assumption. A lack of deposition by the precursor alone, or a window's upper end, is therefore no sign that it's stable. In the other limit, if its carbon can also become graphite with no barrier, which may be too easy, the precursor alone first goes on depositing at 225 °C in rev-vdW-DF2.", "rev-vdW-DF2": 348.0, "r²SCAN+rVV10": 648.0, "optB88-vdW": 423.0}, {"member": "Si2H6", "note": "None up to 923 K in rev-vdW-DF2, r²SCAN+rVV10, optB88-vdW and RPBE. Any metal from the precursor by itself grows at this compound face's rates, though it would soon cover the face, so such growth may be false. At 600 to 625 °C in rev-vdW-DF2 the deposit rises in step with the precursor's dose, though the precursor alone deposits almost nothing. That run has only the shared steps, and may crowd the precursor's own O, N or Si differently, so either result may be false. The precursor's carbon has no sink in the model's main runs, so any that stays shuts the face, and limits the growth by assumption. A lack of deposition by the precursor alone, or a window's upper end, is therefore no sign that it's stable. In the other limit, if its carbon can also become graphite with no barrier, which may be too easy, the precursor alone first goes on depositing at 225 °C in rev-vdW-DF2. Growth counts as self-limited at 425 to 550 °C in rev-vdW-DF2, though it's unlimited at a lower temperature. Only thresholds tell the two apart, so it may still rise in step with the dose. Near or below the simulated amounts of Si*, DFT's layers rebuild the face or react, so their saturation is unsure, and a real face may go on reacting."}, {"member": "Si3H8", "note": "None up to 923 K in rev-vdW-DF2, r²SCAN+rVV10, optB88-vdW and RPBE. Any metal from the precursor by itself grows at this compound face's rates, though it would soon cover the face, so such growth may be false. At 600 to 625 °C in rev-vdW-DF2 the deposit rises in step with the precursor's dose, though the precursor alone deposits almost nothing. That run has only the shared steps, and may crowd the precursor's own O, N or Si differently, so either result may be false. The precursor's carbon has no sink in the model's main runs, so any that stays shuts the face, and limits the growth by assumption. A lack of deposition by the precursor alone, or a window's upper end, is therefore no sign that it's stable. In the other limit, if its carbon can also become graphite with no barrier, which may be too easy, the precursor alone first goes on depositing at 225 °C in rev-vdW-DF2. Growth counts as self-limited at 425 to 550 °C in rev-vdW-DF2, though it's unlimited at a lower temperature. Only thresholds tell the two apart, so it may still rise in step with the dose. Near or below the simulated amounts of Si*, DFT's layers rebuild the face or react, so their saturation is unsure, and a real face may go on reacting."}, {"member": "SiCl4 and then H2", "note": "None up to 923 K in RPBE. With shared crowding, none. At 125 °C rev-vdW-DF2 favours solid C after Ni(EtCp)2, by 1.14 eV an atom; and C after SiCl4, by 1.38 eV an atom. The model keeps such atoms on top, for another dose to remove, so a real film may be less pure, or that solid. Any metal from the precursor by itself grows at this compound face's rates, though it would soon cover the face, so such growth may be false. At 600 to 650 °C in rev-vdW-DF2 the deposit rises in step with the precursor's dose, though the precursor alone deposits almost nothing. That run has only the shared steps, and may crowd the precursor's own O, N or Si differently, so either result may be false. The precursor's carbon has no sink in the model's main runs, so any that stays shuts the face, and limits the growth by assumption. A lack of deposition by the precursor alone, or a window's upper end, is therefore no sign that it's stable. In the other limit, if its carbon can also become graphite with no barrier, which may be too easy, the precursor alone first goes on depositing at 225 °C in rev-vdW-DF2. In rev-vdW-DF2 at 350 °C a dose converts or removes nearly all of the main solid in the one layer within reach, so with a deeper reach it might go on.", "rev-vdW-DF2": 373.0, "r²SCAN+rVV10": 673.0, "optB88-vdW": 423.0}, {"member": "SiH2Cl2", "note": "None up to 923 K in rev-vdW-DF2, r²SCAN+rVV10, optB88-vdW and RPBE. Any metal from the precursor by itself grows at this compound face's rates, though it would soon cover the face, so such growth may be false. At 600 to 625 °C in rev-vdW-DF2 the deposit rises in step with the precursor's dose, though the precursor alone deposits almost nothing. That run has only the shared steps, and may crowd the precursor's own O, N or Si differently, so either result may be false. The precursor's carbon has no sink in the model's main runs, so any that stays shuts the face, and limits the growth by assumption. A lack of deposition by the precursor alone, or a window's upper end, is therefore no sign that it's stable. In the other limit, if its carbon can also become graphite with no barrier, which may be too easy, the precursor alone first goes on depositing at 225 °C in rev-vdW-DF2. Growth counts as self-limited at 400 to 500 °C in rev-vdW-DF2, though it's unlimited at a lower temperature. Only thresholds tell the two apart, so it may still rise in step with the dose. In rev-vdW-DF2 at 375 to 400 °C a dose converts or removes nearly all of the main solid in the one layer within reach, so with a deeper reach it might go on."}, {"member": "SiH2I2", "note": "None up to 923 K in rev-vdW-DF2, r²SCAN+rVV10, optB88-vdW and RPBE. Any metal from the precursor by itself grows at this compound face's rates, though it would soon cover the face, so such growth may be false. At 600 to 625 °C in rev-vdW-DF2 the deposit rises in step with the precursor's dose, though the precursor alone deposits almost nothing. That run has only the shared steps, and may crowd the precursor's own O, N or Si differently, so either result may be false. The precursor's carbon has no sink in the model's main runs, so any that stays shuts the face, and limits the growth by assumption. A lack of deposition by the precursor alone, or a window's upper end, is therefore no sign that it's stable. In the other limit, if its carbon can also become graphite with no barrier, which may be too easy, the precursor alone first goes on depositing at 225 °C in rev-vdW-DF2. Growth counts as self-limited at 425 to 550 °C in rev-vdW-DF2, though it's unlimited at a lower temperature. Only thresholds tell the two apart, so it may still rise in step with the dose. Near or below the simulated amounts of Si*, DFT's layers rebuild the face or react, so their saturation is unsure, and a real face may go on reacting."}, {"member": "SiH3CH3", "note": "None up to 923 K in rev-vdW-DF2, r²SCAN+rVV10, optB88-vdW and RPBE. Any metal from the precursor by itself grows at this compound face's rates, though it would soon cover the face, so such growth may be false. The precursor's carbon has no sink in the model's main runs, so any that stays shuts the face, and limits the growth by assumption. A lack of deposition by the precursor alone, or a window's upper end, is therefore no sign that it's stable. In the other limit, if its carbon can also become graphite with no barrier, which may be too easy, the precursor alone first goes on depositing at 225 °C in rev-vdW-DF2. Near or below the simulated amounts of Si*, DFT's layers rebuild the face or react, so their saturation is unsure, and a real face may go on reacting."}, {"member": "SiH3Cl", "note": "None up to 923 K in rev-vdW-DF2, r²SCAN+rVV10, optB88-vdW and RPBE. The cycles already deposit from 473 K in rev-vdW-DF2 (solid C), and only the favouring of that solid keeps this from counting. How much of it would form wasn't calculated. Any metal from the precursor by itself grows at this compound face's rates, though it would soon cover the face, so such growth may be false. At 600 to 625 °C in rev-vdW-DF2 the deposit rises in step with the precursor's dose, though the precursor alone deposits almost nothing. That run has only the shared steps, and may crowd the precursor's own O, N or Si differently, so either result may be false. The precursor's carbon has no sink in the model's main runs, so any that stays shuts the face, and limits the growth by assumption. A lack of deposition by the precursor alone, or a window's upper end, is therefore no sign that it's stable. In the other limit, if its carbon can also become graphite with no barrier, which may be too easy, the precursor alone first goes on depositing at 225 °C in rev-vdW-DF2. Growth counts as self-limited at 425 to 550 °C in rev-vdW-DF2, though it's unlimited at a lower temperature. Only thresholds tell the two apart, so it may still rise in step with the dose. At 250 °C in rev-vdW-DF2 the cycles don't settle, but swing, and their mean is given. Such swings need the model's uniform layer, and may not be real. Near or below the simulated amounts of Si* and SiCl*, DFT's layers rebuild the face or react, so their saturation is unsure, and a real face may go on reacting."}, {"member": "SiH3N(CH3)2", "note": "None up to 923 K in rev-vdW-DF2, r²SCAN+rVV10, optB88-vdW and RPBE. Any metal from the precursor by itself grows at this compound face's rates, though it would soon cover the face, so such growth may be false. The precursor's carbon has no sink in the model's main runs, so any that stays shuts the face, and limits the growth by assumption. A lack of deposition by the precursor alone, or a window's upper end, is therefore no sign that it's stable. In the other limit, if its carbon can also become graphite with no barrier, which may be too easy, the precursor alone first goes on depositing at 225 °C in rev-vdW-DF2. Near or below the simulated amounts of Si*, DFT's layers rebuild the face or react, so their saturation is unsure, and a real face may go on reacting."}, {"member": "SiH4", "note": "None up to 923 K in rev-vdW-DF2, r²SCAN+rVV10, optB88-vdW and RPBE. Any metal from the precursor by itself grows at this compound face's rates, though it would soon cover the face, so such growth may be false. At 600 to 625 °C in rev-vdW-DF2 the deposit rises in step with the precursor's dose, though the precursor alone deposits almost nothing. That run has only the shared steps, and may crowd the precursor's own O, N or Si differently, so either result may be false. The precursor's carbon has no sink in the model's main runs, so any that stays shuts the face, and limits the growth by assumption. A lack of deposition by the precursor alone, or a window's upper end, is therefore no sign that it's stable. In the other limit, if its carbon can also become graphite with no barrier, which may be too easy, the precursor alone first goes on depositing at 225 °C in rev-vdW-DF2. Growth counts as self-limited at 425 to 550 °C in rev-vdW-DF2, though it's unlimited at a lower temperature. Only thresholds tell the two apart, so it may still rise in step with the dose. Near or below the simulated amounts of Si*, DFT's layers rebuild the face or react, so their saturation is unsure, and a real face may go on reacting."}, {"member": "SiH4 and then H2", "note": "None up to 923 K in rev-vdW-DF2, r²SCAN+rVV10, optB88-vdW and RPBE. Any metal from the precursor by itself grows at this compound face's rates, though it would soon cover the face, so such growth may be false. At 600 to 625 °C in rev-vdW-DF2 the deposit rises in step with the precursor's dose, though the precursor alone deposits almost nothing. That run has only the shared steps, and may crowd the precursor's own O, N or Si differently, so either result may be false. The precursor's carbon has no sink in the model's main runs, so any that stays shuts the face, and limits the growth by assumption. A lack of deposition by the precursor alone, or a window's upper end, is therefore no sign that it's stable. In the other limit, if its carbon can also become graphite with no barrier, which may be too easy, the precursor alone first goes on depositing at 225 °C in rev-vdW-DF2. Growth counts as self-limited at 425 and 575 °C in rev-vdW-DF2, though it's unlimited at a lower temperature. Only thresholds tell the two apart, so it may still rise in step with the dose. In rev-vdW-DF2 at 375 to 400 °C a dose converts or removes nearly all of the main solid in the one layer within reach, so with a deeper reach it might go on. Near or below the simulated amounts of Si*, DFT's layers rebuild the face or react, so their saturation is unsure, and a real face may go on reacting."}, {"member": "SiHCl3 and then H2", "note": "None up to 923 K in RPBE. With shared crowding, 373 K. At 125 °C rev-vdW-DF2 favours solid C after Ni(EtCp)2, by 1.07 eV an atom; and C after SiHCl3, by 1.06 eV an atom. The model keeps such atoms on top, for another dose to remove, so a real film may be less pure, or that solid. Any metal from the precursor by itself grows at this compound face's rates, though it would soon cover the face, so such growth may be false. At 600 to 625 °C in rev-vdW-DF2 the deposit rises in step with the precursor's dose, though the precursor alone deposits almost nothing. That run has only the shared steps, and may crowd the precursor's own O, N or Si differently, so either result may be false. The precursor's carbon has no sink in the model's main runs, so any that stays shuts the face, and limits the growth by assumption. A lack of deposition by the precursor alone, or a window's upper end, is therefore no sign that it's stable. In the other limit, if its carbon can also become graphite with no barrier, which may be too easy, the precursor alone first goes on depositing at 225 °C in rev-vdW-DF2. Growth counts as self-limited at 400 to 425 and 575 °C in rev-vdW-DF2, though it's unlimited at a lower temperature. Only thresholds tell the two apart, so it may still rise in step with the dose. Up to 400 °C the film is etched as NiCl2 in only some functionals (300 to 400 °C in RPBE), so that may be their error. At 300 °C that gas's vapour pressure is about 1e-2 Pa in rev-vdW-DF2, 1e-7 Pa in r²SCAN+rVV10, 1e-4 Pa in optB88-vdW and 1e8 Pa in RPBE. In rev-vdW-DF2 at 400 °C a dose converts or removes nearly all of the main solid in the one layer within reach, so with a deeper reach it might go on.", "rev-vdW-DF2": 348.0, "r²SCAN+rVV10": 648.0, "optB88-vdW": 348.0}], "agreement": {"margin": 25.0, "all methods": {"on_each_member's_sign": {"agree": 3, "disagree": 0}, "on_each_pair's_order": {"agree": 0, "disagree": 0, "too_close_to_tell": 3}}, "r²SCAN+rVV10 against rev-vdW-DF2": {"on_each_member's_sign": {"agree": 3, "disagree": 0}, "on_each_pair's_order": {"agree": 0, "disagree": 0, "too_close_to_tell": 3}, "mean_difference": 300.0, "mean_absolute_difference_as_percent_of_the_mean_size": 84.2, "mean_absolute_difference_in_changes_between_members_as_percent_of_their_mean_size": null}, "optB88-vdW against rev-vdW-DF2": {"on_each_member's_sign": {"agree": 3, "disagree": 0}, "on_each_pair's_order": {"agree": 0, "disagree": 0, "too_close_to_tell": 3}, "mean_difference": 41.7, "mean_absolute_difference_as_percent_of_the_mean_size": 11.7, "mean_absolute_difference_in_changes_between_members_as_percent_of_their_mean_size": null}}}, {"quantity": "the width of the film's window of self-limited growth up to 400 °C, in K (25 for each temperature in it)", "methods_and_checks": ["Our own mean-field simulations of thermal ALD on one face of the film, every 25 °C from 50 to 650 °C, with rate constants from plane-wave DFT: rev-vdW-DF2's structures and vibrations, and each functional's single points. The model has only the film's own surface and buries free carbon only where a quantity says so, so it can miss the decomposition that ends a real window. It assumes that by-products never return, so that an uphill cycle can run, that a dose of Si or B limits itself, and that just one layer of a compound film can react in a cycle, and mixes freely. It also assumes that H and a co-reactant's own species don't crowd the precursor's, though in DFT's layers they do. Many windows rest on that, so a note gives rev-vdW-DF2's value with shared crowding where it differs. Each cycle has its own list of steps, whose choice can change a carbon-bearing precursor's growth hundreds of times, and decide whether there is any. A full layer can jam, since a step's products need their whole size in it, which can give a false lack of growth. Growth can be very sensitive to those sizes: making one residue 7% smaller cut one cycle's a hundredfold, and giving fragments that differ only in H their own sizes, in place of one, moved some onsets by over 200 K, in several functionals alike. Growth counts as the film's where it's near its composition, the precursor doesn't go on depositing with its residues, and no one foreign solid stays favoured, with over one atom a nm² of its foreign elements on the face, through all the doses (in unlimited growth, the precursor's) of the last cycle, or of most of the last ones where they swing. One usually is after some dose, so a real film may be impure. Growth doesn't count as self-limited where a longer dose of the precursor, or of a co-reactant with Al or Zn, was found to raise the deposit steeply, to several layers. All four functionals put every checked deposition from a halide, a carbonyl or RuO4 too far uphill, by about half of its enthalpy's mean size, so a lack of growth, or etching, may be false even where they agree. This model missed our pass mark against published processes (70% of each outcome right, and temperatures within 50 K, better than guessing their median and 75% in order). So did an earlier version, whose cases guided its changes. It ran at its own doses, on flat faces, and is fitted to no case, but wasn't built blind to any. Growth counted, self-limited or not, at any temperature that the paper tried, unless one foreign solid stayed favoured. The figures are rev-vdW-DF2's. Its new cases are too few for a pass. Of 6 processes that grew the metal, it grew it in 3, but all of those are just old cases with one more dose. In 6 that grew an oxide or a nitride, it grew no metal, but nothing else either. For 7 precursors, its temperatures of decomposition were a mean 219 K from the published ones (42% of the absolute temperature; +162 K with its sign), or 120 K (23%; +40 K) if their carbon can become graphite, against 85 K for guessing their median. Many of the published ones are only upper bounds, and one is disputed. On the old cases, which are no test of the changes, it grew the metal in 19 of the 24 that did (RPBE in 4, and rev-vdW-DF2 in 2 if every adsorbate crowds every other), and wrongly in 3 of the 11 that didn't. It was off by 78 K (16%; +58 K) in 18 lowest reported temperatures of growth, against 47 K for guessing, and by 267 K (50%; +255 K) in 8 of decomposition, or 126 K (24%; +37 K) with graphite, against 86 K. Temperatures outside 50 to 650 °C count as those ends, and without graphite 9 of the 15 precursors didn't decompose below 650 °C. Most of the processes that grew the metal burn the ligands of Ru, Rh or Ir, and none confirms the model's growth from a chloride, or of a silicide or an aluminide. The model also missed our pass mark on published processes for Co, Cu, Ni, Pt, W and four nitrides, with no silicide or aluminide among them. They were listed beforehand, but the model was then changed after runs on closely related cycles, and a few weren't calculated. In rev-vdW-DF2 it grew the metal in 13 of 15 that did (7 if every adsorbate crowds every other, and 4 in RPBE), though two of those were only a Cu precursor's own decomposition. The count stayed at 13 until more of nitrogen's steps were added, which made it 14, but that came after these results had been seen, so the gain is no test. It grew the metal in just 2 of 12 more that had been set aside as poorer tests. It grew a conducting nitride in 2 of 10 that did, and only from 450 °C. Of 28 that gave an oxide, another nitride or nothing, it wrongly grew the conductor in 11 (4 with that crowding), and nothing in 14. With O₂ or O₃ as the only co-reactant, all 12 processes of Co, Cu, Ni and W really gave oxides, but it gave the metal in 7. It was off by a mean 122 K (23% of the absolute temperature; +89 K with its sign) in 11 lowest reported temperatures of growth, most of all on the nitrides, against 79 K for guessing their median. In 11 temperatures of decomposition, many only bounds and none on Cu or Ni, it was off by 264 K (51%; +264 K), or 135 K (26%; +84 K) with graphite, against 66 K. Those figures count as 650 °C the 2 that didn't grow below that, and the 7 that didn't decompose (1 with graphite)."], "members": [{"member": "Si2Cl6 and then H2", "note": "With shared crowding, 0 K. At 125 °C rev-vdW-DF2 favours solid C after Ni(EtCp)2, by 1.13 eV an atom; and C after Si2Cl6, by 1.39 eV an atom. The model keeps such atoms on top, for another dose to remove, so a real film may be less pure, or that solid. Any metal from the precursor by itself grows at this compound face's rates, though it would soon cover the face, so such growth may be false. At 600 to 625 °C in rev-vdW-DF2 the deposit rises in step with the precursor's dose, though the precursor alone deposits almost nothing. That run has only the shared steps, and may crowd the precursor's own O, N or Si differently, so either result may be false. The precursor's carbon has no sink in the model's main runs, so any that stays shuts the face, and limits the growth by assumption. A lack of deposition by the precursor alone, or a window's upper end, is therefore no sign that it's stable. In the other limit, if its carbon can also become graphite with no barrier, which may be too easy, the precursor alone first goes on depositing at 225 °C in rev-vdW-DF2.", "r²SCAN+rVV10": 50.0, "optB88-vdW": 25.0, "RPBE": 0.0}, {"member": "Si2H6", "note": "Any metal from the precursor by itself grows at this compound face's rates, though it would soon cover the face, so such growth may be false. At 600 to 625 °C in rev-vdW-DF2 the deposit rises in step with the precursor's dose, though the precursor alone deposits almost nothing. That run has only the shared steps, and may crowd the precursor's own O, N or Si differently, so either result may be false. The precursor's carbon has no sink in the model's main runs, so any that stays shuts the face, and limits the growth by assumption. A lack of deposition by the precursor alone, or a window's upper end, is therefore no sign that it's stable. In the other limit, if its carbon can also become graphite with no barrier, which may be too easy, the precursor alone first goes on depositing at 225 °C in rev-vdW-DF2. Growth counts as self-limited at 425 to 550 °C in rev-vdW-DF2, though it's unlimited at a lower temperature. Only thresholds tell the two apart, so it may still rise in step with the dose. Near or below the simulated amounts of Si*, DFT's layers rebuild the face or react, so their saturation is unsure, and a real face may go on reacting.", "rev-vdW-DF2": 0.0, "r²SCAN+rVV10": 0.0, "optB88-vdW": 0.0, "RPBE": 0.0}, {"member": "Si3H8", "note": "Any metal from the precursor by itself grows at this compound face's rates, though it would soon cover the face, so such growth may be false. At 600 to 625 °C in rev-vdW-DF2 the deposit rises in step with the precursor's dose, though the precursor alone deposits almost nothing. That run has only the shared steps, and may crowd the precursor's own O, N or Si differently, so either result may be false. The precursor's carbon has no sink in the model's main runs, so any that stays shuts the face, and limits the growth by assumption. A lack of deposition by the precursor alone, or a window's upper end, is therefore no sign that it's stable. In the other limit, if its carbon can also become graphite with no barrier, which may be too easy, the precursor alone first goes on depositing at 225 °C in rev-vdW-DF2. Growth counts as self-limited at 425 to 550 °C in rev-vdW-DF2, though it's unlimited at a lower temperature. Only thresholds tell the two apart, so it may still rise in step with the dose. Near or below the simulated amounts of Si*, DFT's layers rebuild the face or react, so their saturation is unsure, and a real face may go on reacting.", "rev-vdW-DF2": 0.0, "r²SCAN+rVV10": 0.0, "optB88-vdW": 0.0, "RPBE": 0.0}, {"member": "SiCl4 and then H2", "note": "With shared crowding, 0 K. At 125 °C rev-vdW-DF2 favours solid C after Ni(EtCp)2, by 1.14 eV an atom; and C after SiCl4, by 1.38 eV an atom. The model keeps such atoms on top, for another dose to remove, so a real film may be less pure, or that solid. Any metal from the precursor by itself grows at this compound face's rates, though it would soon cover the face, so such growth may be false. At 600 to 650 °C in rev-vdW-DF2 the deposit rises in step with the precursor's dose, though the precursor alone deposits almost nothing. That run has only the shared steps, and may crowd the precursor's own O, N or Si differently, so either result may be false. The precursor's carbon has no sink in the model's main runs, so any that stays shuts the face, and limits the growth by assumption. A lack of deposition by the precursor alone, or a window's upper end, is therefore no sign that it's stable. In the other limit, if its carbon can also become graphite with no barrier, which may be too easy, the precursor alone first goes on depositing at 225 °C in rev-vdW-DF2. In rev-vdW-DF2 at 350 °C a dose converts or removes nearly all of the main solid in the one layer within reach, so with a deeper reach it might go on.", "r²SCAN+rVV10": 25.0, "optB88-vdW": 50.0, "RPBE": 0.0}, {"member": "SiH2Cl2", "note": "Any metal from the precursor by itself grows at this compound face's rates, though it would soon cover the face, so such growth may be false. At 600 to 625 °C in rev-vdW-DF2 the deposit rises in step with the precursor's dose, though the precursor alone deposits almost nothing. That run has only the shared steps, and may crowd the precursor's own O, N or Si differently, so either result may be false. The precursor's carbon has no sink in the model's main runs, so any that stays shuts the face, and limits the growth by assumption. A lack of deposition by the precursor alone, or a window's upper end, is therefore no sign that it's stable. In the other limit, if its carbon can also become graphite with no barrier, which may be too easy, the precursor alone first goes on depositing at 225 °C in rev-vdW-DF2. Growth counts as self-limited at 400 to 500 °C in rev-vdW-DF2, though it's unlimited at a lower temperature. Only thresholds tell the two apart, so it may still rise in step with the dose. In rev-vdW-DF2 at 375 to 400 °C a dose converts or removes nearly all of the main solid in the one layer within reach, so with a deeper reach it might go on.", "rev-vdW-DF2": 0.0, "r²SCAN+rVV10": 0.0, "optB88-vdW": 0.0, "RPBE": 0.0}, {"member": "SiH2I2", "note": "Any metal from the precursor by itself grows at this compound face's rates, though it would soon cover the face, so such growth may be false. At 600 to 625 °C in rev-vdW-DF2 the deposit rises in step with the precursor's dose, though the precursor alone deposits almost nothing. That run has only the shared steps, and may crowd the precursor's own O, N or Si differently, so either result may be false. The precursor's carbon has no sink in the model's main runs, so any that stays shuts the face, and limits the growth by assumption. A lack of deposition by the precursor alone, or a window's upper end, is therefore no sign that it's stable. In the other limit, if its carbon can also become graphite with no barrier, which may be too easy, the precursor alone first goes on depositing at 225 °C in rev-vdW-DF2. Growth counts as self-limited at 425 to 550 °C in rev-vdW-DF2, though it's unlimited at a lower temperature. Only thresholds tell the two apart, so it may still rise in step with the dose. Near or below the simulated amounts of Si*, DFT's layers rebuild the face or react, so their saturation is unsure, and a real face may go on reacting.", "rev-vdW-DF2": 0.0, "r²SCAN+rVV10": 0.0, "optB88-vdW": 0.0, "RPBE": 0.0}, {"member": "SiH3CH3", "note": "Any metal from the precursor by itself grows at this compound face's rates, though it would soon cover the face, so such growth may be false. The precursor's carbon has no sink in the model's main runs, so any that stays shuts the face, and limits the growth by assumption. A lack of deposition by the precursor alone, or a window's upper end, is therefore no sign that it's stable. In the other limit, if its carbon can also become graphite with no barrier, which may be too easy, the precursor alone first goes on depositing at 225 °C in rev-vdW-DF2. Near or below the simulated amounts of Si*, DFT's layers rebuild the face or react, so their saturation is unsure, and a real face may go on reacting.", "rev-vdW-DF2": 0.0, "r²SCAN+rVV10": 0.0, "optB88-vdW": 0.0, "RPBE": 0.0}, {"member": "SiH3Cl", "note": "Any metal from the precursor by itself grows at this compound face's rates, though it would soon cover the face, so such growth may be false. At 600 to 625 °C in rev-vdW-DF2 the deposit rises in step with the precursor's dose, though the precursor alone deposits almost nothing. That run has only the shared steps, and may crowd the precursor's own O, N or Si differently, so either result may be false. The precursor's carbon has no sink in the model's main runs, so any that stays shuts the face, and limits the growth by assumption. A lack of deposition by the precursor alone, or a window's upper end, is therefore no sign that it's stable. In the other limit, if its carbon can also become graphite with no barrier, which may be too easy, the precursor alone first goes on depositing at 225 °C in rev-vdW-DF2. Growth counts as self-limited at 425 to 550 °C in rev-vdW-DF2, though it's unlimited at a lower temperature. Only thresholds tell the two apart, so it may still rise in step with the dose. At 250 °C in rev-vdW-DF2 the cycles don't settle, but swing, and their mean is given. Such swings need the model's uniform layer, and may not be real. Near or below the simulated amounts of Si* and SiCl*, DFT's layers rebuild the face or react, so their saturation is unsure, and a real face may go on reacting.", "rev-vdW-DF2": 0.0, "r²SCAN+rVV10": 0.0, "optB88-vdW": 0.0, "RPBE": 0.0}, {"member": "SiH3N(CH3)2", "note": "Any metal from the precursor by itself grows at this compound face's rates, though it would soon cover the face, so such growth may be false. The precursor's carbon has no sink in the model's main runs, so any that stays shuts the face, and limits the growth by assumption. A lack of deposition by the precursor alone, or a window's upper end, is therefore no sign that it's stable. In the other limit, if its carbon can also become graphite with no barrier, which may be too easy, the precursor alone first goes on depositing at 225 °C in rev-vdW-DF2. Near or below the simulated amounts of Si*, DFT's layers rebuild the face or react, so their saturation is unsure, and a real face may go on reacting.", "rev-vdW-DF2": 0.0, "r²SCAN+rVV10": 0.0, "optB88-vdW": 0.0, "RPBE": 0.0}, {"member": "SiH4", "note": "Any metal from the precursor by itself grows at this compound face's rates, though it would soon cover the face, so such growth may be false. At 600 to 625 °C in rev-vdW-DF2 the deposit rises in step with the precursor's dose, though the precursor alone deposits almost nothing. That run has only the shared steps, and may crowd the precursor's own O, N or Si differently, so either result may be false. The precursor's carbon has no sink in the model's main runs, so any that stays shuts the face, and limits the growth by assumption. A lack of deposition by the precursor alone, or a window's upper end, is therefore no sign that it's stable. In the other limit, if its carbon can also become graphite with no barrier, which may be too easy, the precursor alone first goes on depositing at 225 °C in rev-vdW-DF2. Growth counts as self-limited at 425 to 550 °C in rev-vdW-DF2, though it's unlimited at a lower temperature. Only thresholds tell the two apart, so it may still rise in step with the dose. Near or below the simulated amounts of Si*, DFT's layers rebuild the face or react, so their saturation is unsure, and a real face may go on reacting.", "rev-vdW-DF2": 0.0, "r²SCAN+rVV10": 0.0, "optB88-vdW": 0.0, "RPBE": 0.0}, {"member": "SiH4 and then H2", "note": "Any metal from the precursor by itself grows at this compound face's rates, though it would soon cover the face, so such growth may be false. At 600 to 625 °C in rev-vdW-DF2 the deposit rises in step with the precursor's dose, though the precursor alone deposits almost nothing. That run has only the shared steps, and may crowd the precursor's own O, N or Si differently, so either result may be false. The precursor's carbon has no sink in the model's main runs, so any that stays shuts the face, and limits the growth by assumption. A lack of deposition by the precursor alone, or a window's upper end, is therefore no sign that it's stable. In the other limit, if its carbon can also become graphite with no barrier, which may be too easy, the precursor alone first goes on depositing at 225 °C in rev-vdW-DF2. Growth counts as self-limited at 425 and 575 °C in rev-vdW-DF2, though it's unlimited at a lower temperature. Only thresholds tell the two apart, so it may still rise in step with the dose. In rev-vdW-DF2 at 375 to 400 °C a dose converts or removes nearly all of the main solid in the one layer within reach, so with a deeper reach it might go on. Near or below the simulated amounts of Si*, DFT's layers rebuild the face or react, so their saturation is unsure, and a real face may go on reacting.", "rev-vdW-DF2": 0.0, "r²SCAN+rVV10": 0.0, "optB88-vdW": 0.0, "RPBE": 0.0}, {"member": "SiHCl3 and then H2", "note": "With shared crowding, 150 K. The precursor's own deposition leaves 75 K of rev-vdW-DF2's window if its carbon can also become graphite with no barrier. At 125 °C rev-vdW-DF2 favours solid C after Ni(EtCp)2, by 1.07 eV an atom; and C after SiHCl3, by 1.06 eV an atom. The model keeps such atoms on top, for another dose to remove, so a real film may be less pure, or that solid. Any metal from the precursor by itself grows at this compound face's rates, though it would soon cover the face, so such growth may be false. At 600 to 625 °C in rev-vdW-DF2 the deposit rises in step with the precursor's dose, though the precursor alone deposits almost nothing. That run has only the shared steps, and may crowd the precursor's own O, N or Si differently, so either result may be false. The precursor's carbon has no sink in the model's main runs, so any that stays shuts the face, and limits the growth by assumption. A lack of deposition by the precursor alone, or a window's upper end, is therefore no sign that it's stable. In the other limit, if its carbon can also become graphite with no barrier, which may be too easy, the precursor alone first goes on depositing at 225 °C in rev-vdW-DF2. Growth counts as self-limited at 400 to 425 and 575 °C in rev-vdW-DF2, though it's unlimited at a lower temperature. Only thresholds tell the two apart, so it may still rise in step with the dose. Up to 400 °C the film is etched as NiCl2 in only some functionals (300 to 400 °C in RPBE), so that may be their error. At 300 °C that gas's vapour pressure is about 1e-2 Pa in rev-vdW-DF2, 1e-7 Pa in r²SCAN+rVV10, 1e-4 Pa in optB88-vdW and 1e8 Pa in RPBE. In rev-vdW-DF2 at 400 °C a dose converts or removes nearly all of the main solid in the one layer within reach, so with a deeper reach it might go on.", "r²SCAN+rVV10": 50.0, "RPBE": 0.0}]}]}